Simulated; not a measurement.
{"material": "R-3m CuAlO₂(01-12) on R-3m RbErO₂(0001)", "family": "junctions of semiconductors and insulators", "design": {"substrate": "RbErO2", "film": "CuAlO2", "fit": 1}, "method": "One abrupt interface between two stoichiometric slabs in vacuum, at 0 K, with the film strained to the substrate. Indices are on the axes of each space group's standard setting. Each crystal was relaxed beforehand in r²SCAN+rVV10 in VASP. The learned potential PET-MAD ranked its faces and endings, and with D3 chose the arrangement, and but for magnetic metals and some other magnets set the film's thinning and inner displacements and each slab's far face, which DFT holds as they are. r²SCAN+rVV10 in our DFT code (PAW, 480 eV, dipole correction) relaxed up to 6 Å on each side of the interface, and the same atoms of each slab alone, for up to three pairs of endings. The values are those of the pair with the highest work of separation less the cost of its two cuts, which is the potential's less what the bare slabs gain in DFT. Band edges are those of the unstrained bulk crystals in HSE06, plus any spin–orbit shift from r²SCAN in VASP, lined up by the atoms' potentials in each slab's middle, and followed to the interface along any field there.", "check_against_measurements": {"summary": "The valence offsets were compared with published measurements on 103 pairs, whatever face was measured, and the conduction offsets on 40, many of them derived from measured gaps. They were 0.91 and 0.93 eV off (root mean square). Half of the valence offsets were within 0.38 eV, but 19 missed by over 1 eV, and the worst by 3.9 eV. Sorted afterwards, those with a face that is said to be made neutral by a partly filled plane, or with a warning of a field, did no better than predicting no change, and those with a gap of over 6 eV were about 1.2 eV off. The work and the dipole are unchecked. About a fifth of the library was added after this comparison: most of its magnets, ordered alloys and semimetals, every crystal of over 24 atoms, and those with Pr, Nd or a noble gas.", "properties": {"valence offset": {"bar": "missed, with a mean error in a change of 0.92 eV, against a bar of 0.35 and 1.76 for predicting no change", "least_change_taken_as_resolved": "0.95 eV"}, "conduction offset": {"bar": "missed, with a mean error in a change of 0.70 eV, against a bar of 0.35 and 1.42 for predicting no change", "least_change_taken_as_resolved": "0.95 eV"}}}, "known_limit": "Where our DFT code holds a lanthanide's 4f shell in the core, it uses pslibrary's PAW files with an added f projector. That projector was set by agreement with VASP, so a repeat in VASP isn't wholly independent. Our DFT code often warns that a k-mesh, which is shifted off Γ, lacks the crystal's symmetry. For 107 bulk crystals with that warning, the HSE06 gaps were within 0.1 eV of VASP's. Its effect on the slabs is untested.", "warnings": ["The 4f electrons of Er are held in the core, as for a trivalent atom, by pslibrary's PAW files with an added f projector that was set by agreement with VASP.", "Nothing tests how far the two crystals would react in time, or whether this interface could be grown. Other faces, endings or oxygen contents can give very different values."], "caution": "Some of these results are doubtful; see the notes after them.", "substrate": {"formula": "RbErO2", "space_group": "R-3m", "lattice_lengths_A": [3.425, 3.425, 19.4], "face": "(0001)", "cells_in_the_ending": 2, "outer_planes_before_relaxing": "Rb, O₂ at 2.1 Å", "on_the_relaxed_bare_face": "each element's outermost atom lies at a depth of 0.0 Å for Rb, 1.8 Å for O and 2.9 Å for Er", "hse06_gap_eV": 5.09, "r2scan_rvv10_gap_without_spin_orbit_coupling_eV": 4.09, "spin_orbit_coupling_included": true, "bare_ionisation_energy_eV": 2.19, "bare_electron_affinity_eV": -2.9}, "film": {"formula": "CuAlO2", "space_group": "R-3m", "lattice_lengths_A": [2.834, 2.834, 16.945], "face": "(01-12)", "cells_in_the_ending": 1, "outer_planes_before_relaxing": "O, CuAl at 0.5 Å, O at 1.0 Å, O at 2.4 Å", "on_the_relaxed_bare_face": "each element's outermost atom lies at a depth of 0.0 Å for O, 0.5 Å for Cu and 0.6 Å for Al", "note": "The lattice lengths are the unstrained crystal's, and the bare levels the strained film's.", "hse06_gap_eV": 3.5, "r2scan_rvv10_gap_without_spin_orbit_coupling_eV": 2.24, "spin_orbit_coupling_included": true, "bare_ionisation_energy_eV": 5.96, "bare_electron_affinity_eV": 2.46}, "fit": "5 cells of CuAlO₂(01-12) on 8 of RbErO₂(0001), with [01-1-1] along [1-100], in 81.3 Å² and 256 atoms; the film is strained by +0.9% and −3.3% in the plane and +0.6% along its normal", "values": {"valence_offset_eV": -2.38, "conduction_offset_eV": -3.97, "work_of_separation_J_per_m2": 0.32, "shortest_distance_across_A": 3.07, "interface_dipole_eV": 1.39, "alignment": "staggered (type II), with the lower conduction edge in CuAlO₂ and the higher valence edge in RbErO₂"}, "standard_errors": {}, "definitions": {"valence_offset_eV": "The film's valence edge less the substrate's.", "conduction_offset_eV": "The film's conduction edge less the substrate's.", "work_of_separation_J_per_m2": "The energy to part the interface into two relaxed slabs, with the film still strained.", "shortest_distance_across_A": "The shortest distance between an atom of the substrate and one of the film.", "interface_dipole_eV": "How far joining raises the film's levels against the substrate's, from where a common vacuum level puts them."}, "search": ["the learned potential PET-MAD, with D3's dispersion, relaxed 32 placings, and has a work of separation of 0.59 J/m² for this one", "RbErO₂(0001) is made neutral by a partly filled outer plane, and ends, before relaxing and in 2 cells of its face, in Rb, O₂ at 2.1 Å", "CuAlO₂ ends, before relaxing and in one cell of its face, in O, CuAl at 0.5 Å, O at 1.0 Å, O at 2.4 Å", "the potential has no spin, and was given Y in place of Er"], "other_endings": [], "bonding": "shortest distance across 3.07 Å (O–Rb, the film's atom first); contacts within 1.17 times their covalent radii and 0.7 Å of both atoms' shortest: O–Rb 4.9 per nm² at 3.07–3.19 Å, Cu–Rb 7.4 per nm² at 3.53–3.87 Å", "structure": {"cell_A": [[-5.137, -2.966, 0.0], [6.85, -11.864, 0.0], [0.0, 0.0, 53.76]], "symbols": "Rb O O Er Er O O Rb Rb O O Er Er O O Rb Rb O O Er Er O O Rb Rb O O Er Er O O Rb Rb O O Er Er O O Rb Rb O O Er Er O O Rb Rb O O Er Er O O Rb Rb O O Er Er O O Rb Rb O O Er Er O O Rb Rb O O Er Er O O Rb Rb O O Er Er O O Rb Rb O O Er Er O O Rb O Cu Al O O Cu Al O O Cu Al O O Cu Al O O Cu Al O O Cu Al O O Cu Al O O Cu Al O O Cu Al O O Cu Al O O Cu Al O O Cu Al O O Cu Al O O Cu Al O O Cu Al O O Cu Al O O Cu Al O O Cu Al O O Cu Al O O Cu Al O O Cu Al O O Cu Al O O Cu Al O O Cu Al O O Cu Al O O Cu Al O O Cu Al O O Cu Al O O Cu Al O O Cu Al O O Cu Al O O Cu Al O O Cu Al O O Cu Al O O Cu Al O O Cu Al O O Cu Al O O Cu Al O O Cu Al O O Cu Al O", "substrate_atoms": 96, "positions_from_the_learned_potential_A": [[1.58, -8.97, 7.13], [0.04, -9.86, 9.08], [3.36, -9.92, 8.98], [3.43, -7.9, 10.08], [1.7, -10.88, 10.23], [1.73, -8.88, 11.36], [5.1, -8.92, 11.31], [3.42, -9.89, 13.41], [0.0, -9.89, 13.41], [1.71, -10.88, 15.52], [3.42, -7.91, 15.52], [0.0, -11.86, 16.65], [1.71, -8.9, 16.65], [3.42, -9.89, 17.78], [0.0, -9.89, 17.78], [3.42, -7.91, 19.88], [1.71, -10.88, 19.88], [1.69, -8.91, 21.86], [0.02, -11.85, 21.9], [-0.02, -9.9, 23.17], [3.43, -9.88, 23.05], [3.38, -7.93, 24.16], [1.76, -10.84, 24.24], [1.78, -8.84, 26.16], [-0.13, -6.01, 7.13], [-1.67, -6.89, 9.08], [1.65, -6.96, 8.98], [1.72, -4.94, 10.08], [-0.01, -7.91, 10.23], [0.02, -5.92, 11.36], [3.39, -5.95, 11.31], [1.71, -6.92, 13.41], [-1.71, -6.92, 13.41], [-0.0, -7.91, 15.52], [1.71, -4.94, 15.52], [-1.71, -8.9, 16.65], [0.0, -5.93, 16.65], [1.71, -6.92, 17.78], [-1.71, -6.92, 17.78], [1.71, -4.94, 19.88], [0.0, -7.91, 19.88], [-0.03, -5.94, 21.86], [-1.69, -8.88, 21.91], [-1.73, -6.93, 23.18], [1.72, -6.92, 23.05], [1.66, -4.97, 24.17], [0.05, -7.88, 24.24], [0.08, -5.87, 26.2], [-1.84, -3.04, 7.13], [-3.38, -3.93, 9.08], [-0.07, -3.99, 8.98], [0.01, -1.97, 10.08], [-1.73, -4.95, 10.23], [-1.69, -2.95, 11.36], [1.67, -2.98, 11.31], [0.0, -3.95, 13.41], [-3.42, -3.95, 13.41], [-1.71, -4.94, 15.52], [-0.0, -1.98, 15.52], [-3.42, -5.93, 16.65], [-1.71, -2.97, 16.65], [0.0, -3.95, 17.78], [-3.42, -3.95, 17.78], [0.0, -1.98, 19.88], [-1.71, -4.94, 19.88], [-1.74, -2.98, 21.86], [-3.4, -5.92, 21.91], [-3.44, -3.97, 23.18], [0.0, -3.95, 23.05], [-0.05, -2.01, 24.17], [-1.66, -4.91, 24.24], [-1.62, -2.94, 26.2], [3.3, -11.94, 7.13], [1.75, -12.82, 9.08], [5.07, -12.89, 8.98], [5.14, -10.87, 10.08], [3.41, -13.85, 10.23], [3.45, -11.85, 11.36], [6.81, -11.88, 11.31], [5.14, -12.85, 13.41], [1.71, -12.85, 13.41], [3.42, -13.84, 15.52], [5.14, -10.88, 15.52], [1.71, -14.83, 16.65], [3.42, -11.86, 16.65], [5.14, -12.85, 17.78], [1.71, -12.85, 17.78], [5.14, -10.88, 19.88], [3.42, -13.84, 19.88], [3.4, -11.88, 21.86], [1.74, -14.81, 21.91], [1.7, -12.86, 23.17], [-1.71, -0.99, 23.05], [5.09, -10.9, 24.16], [-3.38, -1.95, 24.24], [3.51, -11.83, 26.17], [4.78, -9.11, 46.63], [1.2, -11.18, 46.16], [3.23, -8.43, 46.06], [2.79, -10.26, 45.74], [3.44, -8.3, 44.22], [-0.13, -10.37, 43.76], [3.1, -10.08, 43.78], [1.41, -9.48, 43.28], [3.49, -9.86, 41.91], [5.05, -8.96, 41.41], [1.8, -9.25, 41.41], [1.47, -11.03, 40.89], [2.21, -9.01, 39.56], [3.77, -8.12, 39.03], [1.88, -10.78, 39.03], [0.19, -10.19, 38.51], [2.3, -10.54, 37.18], [3.86, -9.65, 36.66], [0.6, -9.94, 36.66], [0.27, -11.72, 36.14], [1.02, -9.7, 34.81], [2.57, -8.8, 34.29], [0.69, -11.47, 34.29], [4.13, -7.9, 33.76], [1.09, -11.24, 32.4], [2.64, -10.35, 31.95], [-0.61, -10.64, 31.92], [4.19, -9.45, 31.44], [-0.28, -10.45, 29.94], [1.33, -9.53, 29.58], [4.44, -9.31, 29.63], [2.88, -8.63, 29.01], [6.15, -11.49, 46.63], [2.57, -13.56, 46.16], [4.6, -10.8, 46.06], [4.16, -12.64, 45.74], [4.81, -10.68, 44.22], [1.24, -12.74, 43.76], [4.47, -12.45, 43.78], [2.78, -11.85, 43.28], [4.86, -12.23, 41.91], [6.42, -11.33, 41.41], [3.16, -11.63, 41.41], [2.84, -13.4, 40.89], [3.58, -11.38, 39.56], [5.14, -10.49, 39.03], [3.25, -13.16, 39.03], [1.56, -12.56, 38.51], [3.67, -12.91, 37.18], [5.23, -12.02, 36.66], [1.97, -12.32, 36.66], [1.64, -14.09, 36.14], [2.39, -12.07, 34.81], [3.94, -11.18, 34.29], [2.06, -13.85, 34.29], [5.5, -10.28, 33.76], [2.46, -13.62, 32.39], [4.01, -12.72, 31.94], [0.76, -13.01, 31.92], [5.57, -11.82, 31.44], [1.09, -12.82, 29.93], [2.7, -11.9, 29.58], [5.81, -11.68, 29.62], [4.25, -11.0, 29.01], [0.67, -1.99, 46.63], [-2.91, -4.06, 46.16], [-0.88, -1.31, 46.06], [-1.32, -3.14, 45.74], [-0.67, -1.18, 44.22], [-4.24, -3.25, 43.76], [-1.01, -2.96, 43.78], [-2.7, -2.36, 43.28], [-0.62, -2.74, 41.91], [0.94, -1.84, 41.41], [-2.31, -2.14, 41.41], [-2.64, -3.91, 40.89], [-1.9, -1.89, 39.56], [-0.34, -1.0, 39.03], [-2.23, -3.67, 39.03], [-3.92, -3.07, 38.51], [-1.81, -3.42, 37.18], [-0.25, -2.53, 36.66], [-3.51, -2.82, 36.66], [-3.84, -4.6, 36.14], [-3.09, -2.58, 34.81], [-1.54, -1.69, 34.29], [-3.42, -4.36, 34.29], [0.03, -0.79, 33.76], [-3.02, -4.13, 32.39], [-1.47, -3.23, 31.94], [-4.71, -3.52, 31.92], [0.09, -2.33, 31.43], [-4.38, -3.33, 29.92], [-2.78, -2.4, 29.56], [0.33, -2.19, 29.61], [-1.23, -1.51, 28.99], [2.04, -4.37, 46.63], [-1.54, -6.44, 46.16], [0.49, -3.68, 46.06], [0.05, -5.52, 45.74], [0.7, -3.56, 44.22], [-2.87, -5.63, 43.76], [0.36, -5.34, 43.78], [-1.33, -4.73, 43.28], [0.75, -5.11, 41.91], [2.31, -4.21, 41.41], [-0.94, -4.51, 41.41], [-1.27, -6.28, 40.89], [-0.53, -4.26, 39.56], [1.03, -3.37, 39.03], [-0.86, -6.04, 39.03], [-2.55, -5.44, 38.51], [-0.44, -5.79, 37.18], [1.12, -4.9, 36.66], [-2.14, -5.2, 36.66], [-2.47, -6.97, 36.14], [-1.72, -4.95, 34.81], [-0.17, -4.06, 34.29], [-2.05, -6.73, 34.29], [1.4, -3.16, 33.76], [-1.65, -6.5, 32.39], [-0.1, -5.6, 31.94], [-3.34, -5.89, 31.92], [1.46, -4.7, 31.43], [-3.01, -5.7, 29.91], [-1.41, -4.78, 29.54], [1.7, -4.56, 29.61], [0.14, -3.88, 28.97], [3.41, -6.74, 46.63], [-0.17, -8.81, 46.16], [1.86, -6.05, 46.06], [1.42, -7.89, 45.74], [2.07, -5.93, 44.22], [-1.5, -8.0, 43.76], [1.73, -7.71, 43.78], [0.04, -7.1, 43.28], [2.12, -7.48, 41.91], [3.68, -6.58, 41.41], [0.43, -6.88, 41.41], [0.1, -8.66, 40.89], [0.84, -6.63, 39.56], [2.4, -5.74, 39.03], [0.51, -8.41, 39.03], [-1.18, -7.81, 38.51], [0.93, -8.16, 37.18], [2.49, -7.27, 36.66], [-0.77, -7.57, 36.66], [-1.1, -9.35, 36.14], [-0.35, -7.32, 34.81], [1.2, -6.43, 34.29], [-0.68, -9.1, 34.29], [2.76, -5.53, 33.76], [-0.28, -8.87, 32.4], [1.27, -7.97, 31.94], [-1.98, -8.27, 31.92], [2.82, -7.07, 31.44], [-1.64, -8.08, 29.92], [-0.04, -7.16, 29.56], [3.07, -6.94, 29.62], [1.51, -6.26, 28.99]], "relaxed_positions_A": [[1.58, -8.97, 7.13], [0.04, -9.86, 9.08], [3.36, -9.92, 8.98], [3.43, -7.9, 10.08], [1.7, -10.88, 10.23], [1.73, -8.88, 11.36], [5.1, -8.92, 11.31], [3.42, -9.89, 13.41], [0.0, -9.89, 13.41], [1.71, -10.88, 15.52], [3.42, -7.91, 15.52], [0.0, -11.86, 16.65], [1.71, -8.9, 16.65], [3.42, -9.89, 17.78], [0.0, -9.89, 17.78], [3.42, -7.91, 19.88], [1.71, -10.88, 19.88], [1.69, -8.91, 21.95], [0.03, -11.85, 22.0], [-0.01, -9.89, 23.19], [3.43, -9.88, 23.05], [3.38, -7.93, 24.17], [1.77, -10.84, 24.26], [1.82, -8.82, 26.1], [-0.13, -6.01, 7.13], [-1.67, -6.89, 9.08], [1.65, -6.96, 8.98], [1.72, -4.94, 10.08], [-0.01, -7.91, 10.23], [0.02, -5.92, 11.36], [3.39, -5.95, 11.31], [1.71, -6.92, 13.41], [-1.71, -6.92, 13.41], [0.0, -7.91, 15.52], [1.71, -4.94, 15.52], [-1.71, -8.9, 16.65], [0.0, -5.93, 16.65], [1.71, -6.92, 17.78], [-1.71, -6.92, 17.78], [1.71, -4.94, 19.88], [0.0, -7.91, 19.88], [-0.02, -5.95, 21.95], [-1.68, -8.88, 22.0], [-1.72, -6.93, 23.19], [1.72, -6.91, 23.05], [1.67, -4.97, 24.17], [0.06, -7.87, 24.26], [0.14, -5.84, 26.12], [-1.84, -3.04, 7.13], [-3.38, -3.93, 9.08], [-0.07, -3.99, 8.98], [0.01, -1.97, 10.08], [-1.73, -4.95, 10.23], [-1.69, -2.95, 11.36], [1.67, -2.98, 11.31], [0.0, -3.95, 13.41], [-3.42, -3.95, 13.41], [-1.71, -4.94, 15.52], [0.0, -1.98, 15.52], [-3.42, -5.93, 16.65], [-1.71, -2.97, 16.65], [0.0, -3.95, 17.78], [-3.42, -3.95, 17.78], [0.0, -1.98, 19.88], [-1.71, -4.94, 19.88], [-1.74, -2.98, 21.95], [-3.39, -5.91, 22.0], [-3.44, -3.96, 23.19], [0.01, -3.95, 23.05], [-0.04, -2.0, 24.17], [-1.65, -4.91, 24.27], [-1.57, -2.89, 26.12], [3.3, -11.94, 7.13], [1.75, -12.82, 9.08], [5.07, -12.89, 8.98], [5.14, -10.87, 10.08], [3.41, -13.85, 10.23], [3.45, -11.85, 11.36], [6.81, -11.88, 11.31], [5.14, -12.85, 13.41], [1.71, -12.85, 13.41], [3.42, -13.84, 15.52], [5.14, -10.88, 15.52], [1.71, -14.83, 16.65], [3.42, -11.86, 16.65], [5.14, -12.85, 17.78], [1.71, -12.85, 17.78], [5.14, -10.88, 19.88], [3.42, -13.84, 19.88], [3.4, -11.88, 21.95], [1.74, -14.81, 22.0], [1.7, -12.86, 23.19], [-1.7, -0.98, 23.05], [5.09, -10.9, 24.17], [-3.36, -1.95, 24.26], [3.54, -11.8, 26.1], [4.77, -9.12, 46.57], [1.19, -11.19, 46.09], [3.22, -8.44, 46.0], [2.78, -10.27, 45.67], [3.43, -8.31, 44.16], [-0.15, -10.38, 43.69], [3.09, -10.09, 43.72], [1.4, -9.48, 43.22], [3.48, -9.86, 41.85], [5.04, -8.97, 41.34], [1.78, -9.26, 41.34], [1.46, -11.04, 40.82], [2.2, -9.01, 39.49], [3.76, -8.12, 38.97], [1.87, -10.79, 38.97], [0.17, -10.2, 38.45], [2.29, -10.54, 37.12], [3.84, -9.65, 36.6], [0.59, -9.95, 36.6], [0.26, -11.73, 36.08], [1.01, -9.7, 34.75], [2.56, -8.81, 34.23], [0.68, -11.48, 34.23], [4.12, -7.91, 33.71], [1.08, -11.25, 32.36], [2.63, -10.35, 31.88], [-0.61, -10.64, 31.85], [4.19, -9.45, 31.39], [-0.27, -10.45, 29.91], [1.33, -9.53, 29.53], [4.43, -9.31, 29.57], [2.88, -8.63, 28.98], [6.14, -11.49, 46.57], [2.56, -13.56, 46.09], [4.59, -10.81, 46.0], [4.15, -12.64, 45.67], [4.8, -10.68, 44.16], [1.22, -12.75, 43.69], [4.46, -12.46, 43.72], [2.77, -11.86, 43.22], [4.85, -12.24, 41.85], [6.41, -11.34, 41.34], [3.15, -11.63, 41.34], [2.82, -13.41, 40.82], [3.57, -11.39, 39.49], [5.13, -10.5, 38.97], [3.24, -13.16, 38.97], [1.54, -12.57, 38.45], [3.66, -12.92, 37.12], [5.21, -12.03, 36.6], [1.96, -12.32, 36.6], [1.63, -14.1, 36.08], [2.38, -12.08, 34.75], [3.93, -11.19, 34.23], [2.05, -13.85, 34.23], [5.49, -10.29, 33.71], [2.45, -13.62, 32.35], [4.0, -12.73, 31.88], [0.76, -13.02, 31.85], [5.56, -11.83, 31.39], [1.1, -12.82, 29.91], [2.7, -11.89, 29.53], [5.8, -11.69, 29.56], [4.25, -11.0, 28.98], [0.66, -2.0, 46.57], [-2.92, -4.07, 46.09], [-0.89, -1.32, 46.0], [-1.33, -3.15, 45.67], [-0.68, -1.19, 44.16], [-4.26, -3.26, 43.69], [-1.02, -2.97, 43.72], [-2.71, -2.37, 43.22], [-0.63, -2.74, 41.85], [0.93, -1.85, 41.34], [-2.33, -2.14, 41.34], [-2.65, -3.92, 40.82], [-1.91, -1.9, 39.49], [-0.35, -1.01, 38.97], [-2.24, -3.67, 38.97], [-3.94, -3.08, 38.45], [-1.82, -3.43, 37.12], [-0.27, -2.54, 36.6], [-3.52, -2.83, 36.6], [-3.85, -4.61, 36.08], [-3.1, -2.58, 34.75], [-1.55, -1.69, 34.23], [-3.43, -4.36, 34.23], [0.01, -0.8, 33.71], [-3.03, -4.13, 32.35], [-1.48, -3.24, 31.87], [-4.72, -3.53, 31.85], [0.08, -2.34, 31.38], [-4.38, -3.33, 29.9], [-2.78, -2.4, 29.51], [0.32, -2.2, 29.55], [-1.23, -1.51, 28.96], [2.03, -4.37, 46.57], [-1.55, -6.45, 46.09], [0.48, -3.69, 46.0], [0.04, -5.53, 45.67], [0.69, -3.56, 44.16], [-2.89, -5.63, 43.69], [0.35, -5.34, 43.72], [-1.34, -4.74, 43.22], [0.74, -5.12, 41.85], [2.3, -4.22, 41.34], [-0.96, -4.52, 41.34], [-1.28, -6.29, 40.82], [-0.54, -4.27, 39.49], [1.02, -3.38, 38.97], [-0.87, -6.05, 38.97], [-2.57, -5.45, 38.45], [-0.45, -5.8, 37.12], [1.1, -4.91, 36.6], [-2.15, -5.2, 36.6], [-2.48, -6.98, 36.08], [-1.73, -4.96, 34.75], [-0.18, -4.07, 34.23], [-2.06, -6.74, 34.23], [1.38, -3.17, 33.71], [-1.66, -6.5, 32.35], [-0.11, -5.61, 31.87], [-3.35, -5.9, 31.85], [1.45, -4.71, 31.38], [-3.01, -5.7, 29.9], [-1.41, -4.78, 29.5], [1.69, -4.57, 29.55], [0.14, -3.88, 28.95], [3.4, -6.75, 46.57], [-0.18, -8.82, 46.09], [1.85, -6.06, 46.0], [1.41, -7.9, 45.67], [2.06, -5.94, 44.16], [-1.52, -8.01, 43.69], [1.72, -7.72, 43.72], [0.03, -7.11, 43.22], [2.11, -7.49, 41.85], [3.67, -6.59, 41.34], [0.41, -6.89, 41.34], [0.09, -8.66, 40.82], [0.83, -6.64, 39.49], [2.39, -5.75, 38.97], [0.5, -8.42, 38.97], [-1.2, -7.82, 38.45], [0.92, -8.17, 37.12], [2.47, -7.28, 36.6], [-0.78, -7.58, 36.6], [-1.11, -9.35, 36.08], [-0.36, -7.33, 34.75], [1.19, -6.44, 34.23], [-0.69, -9.11, 34.23], [2.75, -5.54, 33.71], [-0.29, -8.88, 32.35], [1.26, -7.98, 31.88], [-1.98, -8.27, 31.85], [2.82, -7.08, 31.39], [-1.64, -8.07, 29.9], [-0.04, -7.16, 29.51], [3.06, -6.94, 29.56], [1.51, -6.26, 28.96]], "largest_force_eV_per_A": 0.024}, "notes_on_the_results": {"warnings": ["Alone, the slab of RbErO₂ has states deep in its gap, as a face that isn't fully reconstructed does. Its bare levels, the dipole and the work may therefore be far from a real surface's, and so may the line-up where the crystals hardly bond."]}, "run_times": ["structure search with the learned potential PET-MAD and D3 (256 atoms): 477 s on 16 vCPUs (AMD EPYC).", "r²SCAN+rVV10 potentials and edges of a bulk crystal in our DFT code, 2 runs (4 atoms): 5 s each on 16 vCPUs (AMD EPYC).", "HSE06 band edges of a bulk crystal in our DFT code (4 atoms): 30 s on 16 vCPUs (Intel Xeon).", "HSE06 band edges of a bulk crystal in our DFT code (4 atoms): 6 s on 16 vCPUs (AMD EPYC).", "r²SCAN+rVV10 relaxation of a slab in our DFT code, 3 runs (96 to 256 atoms): 82 to 1,552 s each on 16 vCPUs (AMD EPYC, Intel Xeon).", "r²SCAN+rVV10 single point of a slab in our DFT code, 3 runs (96 to 256 atoms): 70 to 999 s each on 16 vCPUs (AMD EPYC, Intel Xeon)."]}